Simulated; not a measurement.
{"formula": "TlTa3O6(SeO3)2", "space_group": "P-3m1", "property": "band gap", "method": {"name": "HSE06, without phonons or spin–orbit coupling, but for the values that name the coupling", "program": "dft"}, "notes": ["The change that spin–orbit coupling makes to the gap is from HSE06 made self-consistent with it."], "values": {"band_gap_eV": 4.19, "gap_type": "direct", "valence_top_at": "Γ", "conduction_bottom_at": "Γ", "least_direct_gap_eV": 4.19, "band_gap_with_spin_orbit_eV": 4.11, "least_direct_gap_with_spin_orbit_eV": 4.11}, "structure": {"cell": {"a": 5.542, "c": 10.209}, "sites": [["Tl", "1a", 0, 0, 0], ["Ta", "1b", 0, 0, 0.5], ["Ta", "2d", "1/3", "2/3", 0.2923], ["Se", "2d", "1/3", "2/3", 0.7616], ["O", "6i", 0.1658, 0.8342, 0.3868], ["O", "6i", 0.4927, 0.5073, 0.838]], "relaxed_in": "r²SCAN", "starting_structure": "a guess, made by putting other elements into another crystal's structure, and relaxing or resizing it with learned potentials"}, "ground_state": {"method": "r²SCAN", "program": "dft", "energy_above_hull_meV_per_atom": 0, "band_gap_eV": 3.18, "band_gap_with_spin_orbit_eV": 3.09, "magnetic_order": "none"}, "notes_on_the_results": {"notes": ["The conduction bands are as low at A, to within 0.01 eV."], "on_the_method": {"known_error": "In our tests on 35 oxides of early transition metals to which it gave over 4 eV, HSE06's gap was always wider than the measured one, mostly an edge of absorption, by 1.0 eV on average."}}, "run_times": {"this_property": ["HSE06 single point with band energies (18 atoms, 36 k-points, bands at 6 k-points): 27 s on 16 vCPUs (Intel Xeon).", "HSE06 single point (18 atoms, 18 k-points): 7 s on 16 vCPUs (AMD EPYC).", "HSE06+SOC single point (18 atoms, 18 k-points): 60 s on 16 vCPUs (AMD EPYC).", "Together these used 25 vCPU-minutes."]}}